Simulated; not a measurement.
{"title": "Diffusion of Cl through V₂N, as an interstitial", "series": ["Cl in conducting nitrides, between the sites", "Light impurities in V₂N, between the sites"], "method": "Plane-wave PAW DFT in VASP 6.6.1, in a neutral periodic cell of the ideal crystal, of fixed size, with no spin–orbit coupling. The supercells have no spin, though PBEsol tested the guest's main structures for a moment. The learned potentials PET-MAD-S 1.6 and PET-OMat-S 1.0 proposed structures and shaped the optimiser's steps, and give none of the values. r²SCAN relaxed them with quicker settings: a coarse 2×2×2 k-mesh, a smearing of 0.2 eV, a cutoff of 400 eV, and softer PAW datasets, some with fewer semicore shells. Those also gave the guest's force constants, by central differences with the host held still. Its final energies are single points at 500 eV, with the recommended or harder datasets, on a 6×6×6 mesh in the coarse mesh's density (Harris's energy), extrapolated from a smearing of 0.1 eV to none. For those each structure was given any symmetry that it had within 0.1 Å, and stretched to those datasets' lattice, which was relaxed at 800 eV. r²SCAN+rVV10, PBEsol and RPBE gave single points at those structures on the coarse mesh, stretched to each one's own lattice (for r²SCAN+rVV10 only to first order, by the pressure), and take r²SCAN's correction for the mesh and its force constants. Each relaxed its own gases and elements.", "search": "Between them the potentials found 47 forms and tried 203 paths. r²SCAN's runs on those that could matter numbered 58 for single points, 8 for relaxations and 10 for searches for saddles. Each new saddle that converged was followed down to its ends. Twenty random cases were searched again, harder and from another seed but with the same potentials. They gave no path that was over 0.02 eV (1%) lower. The guest may push out a host atom that stays near, but the crystal has no other defect. In a real film, grain boundaries are often much faster than the lattice.", "definitions": "A migration barrier is the highest saddle of the lowest path found on which the guest can travel without end in those directions, over its lowest form. Directions are on the conventional cell's three axes. The diffusivity is a lone interstitial's, from harmonic transition-state theory for each hop found, summed over the crystal's network of them. It counts only the guest's own vibrations, and leaves out the host's, tunnelling, recrossing, expansion, melting and changes of phase. The theory fails where a barrier is under a few kT, and an error of 0.1 eV is 0.75 decades at 400 °C. The activation energy and D₀ are those of the tangent to ln D against 1/kT. The permeability is the interstitials' steady flux times a film's thickness, with 1 bar of each named gas on one side and no guest on the other. It assumes a dilute solution, surfaces in equilibrium with the gases, and that no compound of the guest forms, so under a reactive gas it's only a coefficient, to be scaled down to the guest's real activity. A relaxation volume is the defect's swelling of the crystal at a fixed shape: the rise in the cell's pressure times its volume, over the bulk modulus for an even scaling of the perfect crystal. A free crystal's can differ much where the crystal is anisotropic or its atoms shift under pressure, and a small one even in sign. The strain energy is roughly what the even swelling would release, and hasn't been taken off.", "known_errors": "We found no sound measurement for this sort of guest and host, so these values are unchecked. In tests, a still finer mesh moved barriers by up to 0.04 eV (3%) in eight cases, harder datasets at 600 eV by up to 0.01 eV (1%) in six, and a self-consistent density by as much in five. The fine mesh's own correction can be 0.2 eV (about 10%), so the path that the coarse one chose may not be quite the lowest. The cell's size wasn't tested. Relaxation volumes come from the coarse mesh, and were up to 12% off for five interstitials, and probably about 20% for copper's vacancy, though one doubtful test gave 50%. A hop that seemed to lie well under the highest had only one single point, which can miss its top.", "doubts": ["Some of these results are doubtful; see the notes after them."], "host": {"name": "V₂N", "structure": "ε-Fe₂N type, a hexagonal metal with half its octahedral holes filled", "space_group": "P-31m (162)", "r²SCAN lattice constants, Å": [4.882, 4.882, 4.52], "r²SCAN bulk modulus, under a uniform stretch with no relaxation, GPa": 287, "supercell": "108 sites, about 11 Å or more from their images", "formation energy, eV per atom": {"r²SCAN": -1.08, "r²SCAN+rVV10": -1.13, "PBEsol": -1.12, "RPBE": -0.84}, "r²SCAN mean Bader charges, e": {"V": 0.87, "N": -1.75}}, "traps": "In r²SCAN, the N vacancy binds this guest by 2.34 eV. In r²SCAN, the V vacancy binds this guest by 3.33 eV. That vacancy isn't a plain one: with the guest a host atom leaves its site. With vacancies in equilibrium, r²SCAN has at most about 10^-5 of the guests as interstitials at 400 °C. So a measured diffusivity would be that much lower, unless the guest moves faster with vacancies, which wasn't calculated. Such traps lower the effective diffusivity, but not the steady permeation by interstitials.", "values": {"migration barrier within the (0 0 1) plane, eV": {"static": {"r²SCAN": 1.02, "r²SCAN+rVV10": 1.0, "PBEsol": 1.32, "RPBE": 1.1}, "with zero-point energies": {"r²SCAN": 1.0, "r²SCAN+rVV10": 0.97, "PBEsol": 1.29, "RPBE": 1.07}}, "migration barrier in all three dimensions, eV": {"static": {"r²SCAN": 2.38, "r²SCAN+rVV10": 2.41, "PBEsol": 2.51, "RPBE": 2.22}, "with zero-point energies": {"r²SCAN": 2.37, "r²SCAN+rVV10": 2.4, "PBEsol": 2.5, "RPBE": 2.21}}, "agreement": "r²SCAN, r²SCAN+rVV10, PBEsol and RPBE put the lowest static barrier from 1.00 to 1.32 eV, a spread of 31% of r²SCAN's value.", "diffusivity in the fastest direction": {"direction, in r²SCAN at 400 °C": "within the (0 0 1) plane", "log₁₀ D, with D in m²/s": {"100 °C": {"r²SCAN": -20.3, "r²SCAN+rVV10": -20.0, "PBEsol": -24.2, "RPBE": -21.3}, "400 °C": {"r²SCAN": -14.4, "r²SCAN+rVV10": -14.2, "PBEsol": -16.4, "RPBE": -14.9}, "800 °C": {"r²SCAN": -11.6, "r²SCAN+rVV10": -11.5, "PBEsol": -12.9, "RPBE": -12.0}}, "activation energy at 400 °C, eV": {"r²SCAN": 0.98, "r²SCAN+rVV10": 0.96, "PBEsol": 1.28, "RPBE": 1.06}, "log₁₀ D₀ at 400 °C, with D₀ in m²/s": {"r²SCAN": -7.0, "r²SCAN+rVV10": -7.0, "PBEsol": -6.8, "RPBE": -7.0}}, "diffusivity in the slowest direction": {"direction, in r²SCAN at 400 °C": "along [0 0 1]", "log₁₀ D, with D in m²/s": {"100 °C": {"r²SCAN": -38.5, "r²SCAN+rVV10": -38.8, "PBEsol": -40.2, "RPBE": -36.4}, "400 °C": {"r²SCAN": -24.4, "r²SCAN+rVV10": -24.6, "PBEsol": -25.3, "RPBE": -23.2}, "800 °C": {"r²SCAN": -18.0, "r²SCAN+rVV10": -18.1, "PBEsol": -18.5, "RPBE": -17.2}}, "activation energy at 400 °C, eV": {"r²SCAN": 2.31, "r²SCAN+rVV10": 2.34, "PBEsol": 2.46, "RPBE": 2.16}, "log₁₀ D₀ at 400 °C, with D₀ in m²/s": {"r²SCAN": -7.1, "r²SCAN+rVV10": -7.1, "PBEsol": -6.8, "RPBE": -7.0}}, "log₁₀ of the permeability in the fastest direction, in atoms m⁻¹ s⁻¹": {"under Cl₂": {"100 °C": {"r²SCAN": -52.5, "r²SCAN+rVV10": -49.9, "PBEsol": -51.2, "RPBE": -57.4}, "400 °C": {"r²SCAN": -21.4, "r²SCAN+rVV10": -19.9, "PBEsol": -20.7, "RPBE": -24.1}, "800 °C": {"r²SCAN": -6.9, "r²SCAN+rVV10": -6.0, "PBEsol": -6.4, "RPBE": -8.6}}, "under HCl and H₂": {"100 °C": {"r²SCAN": -65.8, "r²SCAN+rVV10": -63.1, "PBEsol": -64.0, "RPBE": -69.9}, "400 °C": {"r²SCAN": -28.9, "r²SCAN+rVV10": -27.4, "PBEsol": -27.9, "RPBE": -31.2}, "800 °C": {"r²SCAN": -11.8, "r²SCAN+rVV10": -10.8, "PBEsol": -11.2, "RPBE": -13.2}}}}, "the lowest form, in r²SCAN": {"form": "The guest is on a site of N, 0.04 Å from its centre. Site with no atom of its own within 0.7 Å: N (2.9 Å from the guest). An atom of N (3.6 Å from the guest) lies off the sites, or shares one. An atom of N (3.6 Å from the guest) lies off the sites, or shares one.", "guest's nearest atoms' distances, Å": {"V": [2.15, 2.15, 2.18, 2.18, 2.21, 2.21]}, "guest's Bader charge, e": -1.3, "guest's Bader volume, Å³": 14.4, "quanta of the guest's vibrations, meV": [43, 49, 50], "relaxation volume, Å³": 15.2, "strain energy of the fixed cell, eV": 0.19, "atoms around the guest (x y z from it, Å)": "V 0.89 1.61 1.12; V 1.84 -0.03 -1.12; V -1.75 0.12 1.30; V -0.77 -1.58 -1.30; V -0.96 1.52 -1.28; V 0.83 -1.59 1.28; N 0.03 -2.85 -0.01; N -2.45 1.45 0.01; V -1.61 -2.84 1.17; V -3.26 0.02 -1.17; V 3.29 -0.01 1.08; V 1.64 2.85 -1.08"}, "the highest saddle for travel within the (0 0 1) plane, in r²SCAN": {"on a hop in which": "the guest moves 2.82 Å", "form": "The guest lies 1.36 Å from the nearest site, which is one of V. Sites with no atom of their own within 0.7 Å: V (1.4 Å from the guest), V (1.4 Å from the guest). An atom of V (2.1 Å from the guest) lies off the sites, or shares one. An atom of V (2.1 Å from the guest) lies off the sites, or shares one.", "guest's nearest atoms' distances, Å": {"V": [2.12, 2.12, 2.45, 2.45, 2.45, 2.45], "N": [2.58, 2.58, 2.7, 2.7, 2.7, 2.7]}, "guest's Bader charge, e": -0.82, "guest's Bader volume, Å³": 13.5, "quanta of the guest's vibrations across the path, meV": [20, 67], "relaxation volume, Å³": 14.2, "strain energy of the fixed cell, eV": 0.16, "atoms around the guest (x y z from it, Å)": "V 0.69 -1.19 1.61; V -0.69 1.19 -1.61; V 0.40 2.15 1.11; V 2.06 -0.73 -1.11; V -2.06 0.73 1.11; V -0.40 -2.15 -1.11; N 1.29 -2.23 -0.01; N -1.29 2.23 0.01; N -1.24 -0.69 -2.29; N 1.24 0.69 2.29; N -1.22 -0.73 2.29; N 1.22 0.73 -2.29; V -2.85 -0.71 -1.16; V 2.85 0.71 1.16; V 2.04 2.12 -1.16; V -2.04 -2.12 1.16"}, "the highest saddle for travel in all three dimensions, in r²SCAN": {"on a hop in which": "an atom of N moves 1.9 Å", "form": "The guest lies 1.51 Å from the nearest site, which is one of V. Sites with no atom of their own within 0.7 Å: V (1.5 Å from the guest), N (1.9 Å from the guest). An atom of V (2.2 Å from the guest) lies off the sites, or shares one. An atom of N (3.1 Å from the guest) lies off the sites, or shares one.", "guest's nearest atoms' distances, Å": {"V": [2.15, 2.16, 2.2, 2.25, 2.31, 2.49], "N": [2.69, 2.76]}, "guest's Bader charge, e": -1.08, "guest's Bader volume, Å³": 14.3, "quanta of the guest's vibrations, meV": [38, 44, 55], "relaxation volume, Å³": 17.4, "strain energy of the fixed cell, eV": 0.24, "atoms around the guest (x y z from it, Å)": "V -1.98 -0.36 -0.75; V 1.27 1.20 -1.26; V 0.86 -1.85 -0.82; V -1.01 1.09 1.69; V 1.64 -0.30 1.60; V -0.85 -1.74 1.55; N 2.43 1.09 0.38; N -0.04 -0.33 2.74; N -2.54 1.15 0.40; N 0.23 0.09 -3.05; V -1.67 2.56 -0.72; N -0.05 -3.12 0.38; N -0.05 2.56 -1.90; V 1.56 2.53 1.47; V -1.13 1.23 -2.92; V 3.29 -0.39 -0.68"}, "path": {"about": "These hops can be repeated without end, with any steps between forms that differ by under 0.35 Å, which are taken to have no barrier and aren't listed. Energies here are r²SCAN's with the quicker settings, which can be 0.1 eV or more off, over form A, which is the lowest. A form with no energy wasn't fully relaxed in DFT, and its shape may be a learned potential's. A is in none of these hops, so the barrier includes their forms' height over it, and reaching them from A may cost more.", "forms": {"A": {"energy, eV": 0.0, "form": "The guest is on a site of N, 0.04 Å from its centre. Site with no atom of its own within 0.7 Å: N (2.9 Å from the guest). An atom of N (3.6 Å from the guest) lies off the sites, or shares one. An atom of N (3.6 Å from the guest) lies off the sites, or shares one.", "guest's nearest atoms' distances, Å": {"V": [2.15, 2.15, 2.18, 2.18, 2.21, 2.21]}}, "B": {"energy, eV": 0.64, "form": "The guest lies 1.96 Å from the nearest site, which is one of V.", "guest's nearest atoms' distances, Å": {"V": [2.18, 2.18, 2.18, 2.18, 2.18, 2.18], "N": [2.48, 2.48, 2.83, 2.83, 2.83]}}}, "hops": [{"from": "B", "to": "B", "in which": "the guest moves 2.82 Å", "top, eV": 1.0}]}, "notes_on_the_results": {"doubts": ["This crystal has empty places, and in the lowest interstitial at least one of its atoms has left its own site, which may take a high barrier. The values assume that such an atom stays near, though it may go off altogether and leave the guest with a vacancy. By the quicker settings, the guest in the undisturbed crystal lies about 0.6 eV higher, and would have a higher solution energy, a stronger binding to vacancies and perhaps a lower barrier, by up to that much.", "At a limiting saddle it's mostly the host's atoms that move, so its prefactor assumes a quantum of 20 meV for them."]}, "run_times": ["a perfect crystal, relaxed in r²SCAN in VASP, 3 runs (1 to 9 atoms): 64 to 2,169 s each on 32 vCPUs (AMD EPYC, Intel Xeon).", "a perfect crystal, relaxed in PBEsol in VASP, 2 runs (1 to 9 atoms): 40 to 711 s each on 32 vCPUs (AMD EPYC, Intel Xeon).", "a perfect crystal, relaxed in RPBE in VASP, 2 runs (1 to 9 atoms): 37 to 875 s each on 32 vCPUs (AMD EPYC, Intel Xeon).", "a perfect crystal, relaxed in r²SCAN+rVV10 in VASP, 2 runs (1 to 9 atoms): 111 to 1,196 s each on 32 vCPUs (AMD EPYC).", "a reference gas, relaxed in r²SCAN in VASP, with its vibrations, 4 runs (2 atoms): 197 to 351 s each on 16 vCPUs (AMD EPYC).", "a reference gas, relaxed in PBEsol in VASP, with its vibrations, 4 runs (2 atoms): 118 to 195 s each on 16 vCPUs (AMD EPYC).", "a reference gas, relaxed in RPBE in VASP, with its vibrations, 4 runs (2 atoms): 90 to 185 s each on 16 vCPUs (AMD EPYC).", "a reference gas, relaxed in r²SCAN+rVV10 in VASP, with its vibrations, 4 runs (2 atoms): 550 to 1,448 s each on 16 vCPUs (AMD EPYC).", "single points in r²SCAN and r²SCAN+rVV10 in VASP, with Bader charges by critic2, and r²SCAN's levels on the fine mesh, 10 runs (108 to 109 atoms): 3,759 to 13,634 s each on 32 vCPUs (AMD EPYC, Intel Xeon).", "a PBEsol single point in VASP, on the coarse mesh, 10 runs (108 to 109 atoms): 700 to 1,425 s each on 16 vCPUs (AMD EPYC, Intel Xeon).", "a RPBE single point in VASP, on the coarse mesh, 10 runs (108 to 109 atoms): 864 to 1,203 s each on 16 vCPUs (AMD EPYC, Intel Xeon).", "a search for forms and paths with the learned potential PET-MAD-S 1.6, which only proposes structures (109 atoms): 1,524 s on 8 vCPUs (Intel Xeon).", "a search for forms and paths with the learned potential PET-OMat-S 1.0, which only proposes structures (109 atoms): 915 s on 8 vCPUs (Intel Xeon).", "the choice of the next runs, with any further paths from the learned potential PET-MAD-S 1.6, 10 runs: 2 to 671 s each on 4 vCPUs (AMD EPYC, Intel Xeon).", "a r²SCAN single point in VASP, to screen a proposed structure, 58 runs (109 atoms): 501 to 1,440 s each on 16 vCPUs (AMD EPYC, Intel Xeon).", "a r²SCAN relaxation in VASP, with the guest's force constants, 8 runs (109 atoms): 1,721 to 5,549 s each on 32 vCPUs (AMD EPYC, Intel Xeon).", "a r²SCAN search for a saddle in VASP, with the guest's force constants and a descent to its ends, 8 runs (109 atoms): 2,143 to 12,916 s each on 32 vCPUs (AMD EPYC, Intel Xeon).", "a r²SCAN search for a saddle in VASP, from an elastic band, with the guest's force constants and a descent to its ends, 2 runs (109 atoms): 3,550 to 10,854 s each on 32 vCPUs (AMD EPYC, Intel Xeon).", "PBEsol single points in VASP, with and without spin, 2 runs (109 atoms): 2,263 to 2,294 s each on 16 vCPUs (AMD EPYC, Intel Xeon)."]}